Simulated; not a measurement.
{"formula": "Zr6RuBr15", "space_group": "Im-3m", "property": "orbital make-up of the electronic states", "method": {"name": "r²SCAN+rVV10, with Löwdin's projections of the states", "program": "our DFT code", "known_error": "In our tests on 61 crystals, our DFT code and VASP agreed within 0.05 eV on a centre and 1 point on a share nine times in ten, but another choice of orbitals often changes a share by 10 to 60% of itself, and typically moves a centre by 0.1 eV, or by 0.3 for an early metal's d and 0.7 for a metal's p."}, "notes": ["Our DFT code projects the states on free atoms' orbitals, made orthogonal by Löwdin's method, and our own script averages over energy, so counts and shares are approximate.", "A shell's centre is the mean energy of the middle 80% of its filled states, over all its element's atoms, and its marks are the means around their 10% and 90% points. Its count includes its share of the bonds, so a formally empty shell has one too.", "Energies are from the Fermi level, and states are counted down to −12 eV, or −17 for Zr 4d and Br 4p. A shell may have gaps between its marks, so its centre is a mean and needn't be a level. Weight in a distant band can pull a mark far out, and the centre too.", "Densities of states are of both spins, and are converged to about 5%, except beside narrow peaks and in dips. Those at the Fermi level are averaged over about 0.1 eV, so beside a steep edge they take in its tail.", "The rest of the states lies in shells that aren't named, such as most elements' outer s, or in no orbital, as between the atoms. Most metals' empty p shells aren't projected on, so their neighbours' counts and shares take in part of that weight.", "These states are calculated without spin–orbit coupling, which would split Br 4p.", "The remaining notes are on the crystal's structure and ground state.", "Without a U, r²SCAN+rVV10 can turn an insulating oxide or halide with moments into a metal.", "r²SCAN+rVV10 can give a metal moments that are too large, or that the real one lacks, and can choose the wrong order."], "caution": "The crystal's structure or ground state is in some doubt; see the notes after the results.", "structure": {"cell": {"a": 10.754}, "sites": [["Zr", "12e", 0.2384, 0, 0], ["Ru", "2a", 0, 0, 0], ["Br", "6b", 0, 0.5, 0.5], ["Br", "24h", 0, 0.2505, 0.2505]], "relaxed_in": "r²SCAN+rVV10", "starting_structure": "a guess, made by putting other elements into another crystal's structure, and relaxing or resizing it with learned potentials"}, "values": {"filled_shells": {"Zr 4d": {"electrons_per_atom": 2.7, "centre_eV": null, "lower_mark_eV": null, "upper_mark_eV": -0.2}, "Ru 4d": {"electrons_per_atom": 7.2, "centre_eV": -2.67, "lower_mark_eV": -4.2, "upper_mark_eV": -2.1}, "Br 4p": {"electrons_per_atom": 5.3, "centre_eV": -3.71, "lower_mark_eV": -5.1, "upper_mark_eV": -2.3}}, "states_at_the_fermi_level_per_eV_per_atom": 0.45, "mean_states_per_eV_per_atom_in_ranges_from_the_fermi_level": {"−1.5 to 0 eV": 0.15, "−0.3 to 0 eV": 0.57, "0 to 0.3 eV": 0.15, "0 to 1.5 eV": 0.091}, "shares_at_the_fermi_level_percent": {"Zr 4d": 78, "Br 4p": 12, "the rest": 10}, "states_at_the_fermi_level_per_eV_per_atom_of_its_element": {"Zr 4d": 1.29, "Ru 4d": 0.027, "Br 4p": 0.078}}, "ground_state": {"method": "r²SCAN+rVV10", "program": "our DFT code", "energy_above_hull_meV_per_atom": 0, "magnetic_order": "ferromagnetic", "kind_of_order_is_decided_in_this_method": false}, "notes_on_the_results": {"notes": ["Part of Zr 4d lies far down, among the s bands, which pull its lower mark down to −8.2 eV, and can pull its centre too, which comes out at −3.23 eV, so neither is given as a value.", "Within 1.5 eV of the Fermi level the density of states, per eV and atom and averaged over about 0.1 eV, is highest (0.98) at the upper end of that range. Unaveraged, it is under 0.002, as in a gap or a very light band, from about −1.72 to −0.47 eV.", "The remaining notes are on the crystal's structure and ground state.", "The magnetic order is undecided, since the lowest states are too close to rank with confidence.", "The ground state's Fermi level lies about 0.2 eV below a gap of about 1.0 eV, with 1 hole between them for every 22 atoms."]}, "run_times": {"this_property": ["Our DFT code, r²SCAN+rVV10 single point with density of states (22 atoms, 5×5×5 k-mesh, 9×9×9 k-mesh for the density of states, spin-polarised): 99 s on 16 vCPUs (Intel Xeon)."]}}